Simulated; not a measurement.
{"formula": "FrRu2O8", "space_group": "R-3m", "property": "magnetic ground state among collinear orders", "method": {"name": "r²SCAN", "program": "dft", "known_error": "On oxides and halides that come out as metals without a U in our tests, it told rightly whether a magnet has a net moment or is an antiferromagnet in 25 of 44, and gave moments to 32 of 38 that have no magnetic order."}, "notes": ["The moments are spins alone, and a site's is that within a sphere whose radius is about 0.4 of its atom's shortest bond.", "A label such as O1 counts that element's sites, in the structure's order.", "The values with spin–orbit coupling rest on a further run, with no atom moved and the spins started along c. All the others leave it out.", "The polarisation is averaged over about 0.1 eV.", "Nearly all the compounds of Fr from which the hull is built are copies of like elements' compounds, so a missing competing phase is likelier than usual.", "Without a U, r²SCAN can turn an insulating oxide or halide with moments into a metal.", "r²SCAN can give a metal moments that are too large, or that the real one lacks, and can choose the wrong order."], "caution": "Some of these results are doubtful; see the notes after them.", "structure": {"cell": {"a": 5.885, "c": 21.353}, "sites": [["Fr", "3a", 0, 0, 0], ["Ru", "6c", 0, 0, 0.2295], ["O", "6c", 0, 0, 0.1495], ["O", "18h", 0.1564, 0.8436, 0.2574]], "relaxed_in": "r²SCAN", "starting_structure": "a guess, made by putting other elements into another crystal's structure, with its cell estimated from like compounds, by learned potentials and a fit to DFT's volumes"}, "values": {"magnetic_order": "ferromagnetic", "kind_of_order_is_decided_in_this_method": true, "net_moment_μB_per_formula_unit": 1.0, "magnetisation_T": 0.055, "site_moments_μB": {"Ru": 0.2, "O1": 0.04, "O2": 0.04}, "spin_polarisation_at_fermi_level_percent": 100, "whole_band_gap_of_the_insulating_spin_eV": 3.05, "with_spin_orbit": {"sizes_of_spin_moments_μB": {"Ru": 0.2}, "net_spin_moment_μB_per_formula_unit": 1.0}, "without_it_on_the_same_k_points": {"sizes_of_spin_moments_μB": {"Ru": 0.2}, "net_spin_moment_μB_per_formula_unit": 1.0}, "list_of_orders": [{"order": "parallel spins", "energy_meV_per_magnetic_atom": 0}, {"order": "spins opposed in none of the Ru–Ru pairs at 4.33 Å, all at 5.59 Å and none at 7.31 Å", "energy_meV_per_magnetic_atom": 5.6}, {"order": "spins opposed in 1/3 of the Ru–Ru pairs at 4.33 Å, 1/3 at 5.59 Å and 2/3 at 7.31 Å", "energy_meV_per_magnetic_atom": 11.1}, {"order": "spins opposed in 1/3 of the Ru–Ru pairs at 4.33 Å, 1/3 at 5.59 Å and all at 7.31 Å", "energy_meV_per_magnetic_atom": 15.1}, {"order": "spins opposed in all of the Ru–Ru pairs at 4.33 Å, none at 5.59 Å and all at 7.31 Å", "energy_meV_per_magnetic_atom": 16.6}]}, "ground_state": {"method": "r²SCAN", "program": "dft", "energy_above_hull_meV_per_atom": 25}, "notes_on_the_results": {"notes": ["By their coarse meshes of k-points, the list's energies can be several meV off.", "The crystal's relaxation began in space group C2/m with 11 atoms in the primitive cell, and ended within 0.03 Å of the higher symmetry of space group R-3m.", "This is the lowest state found from ten collinear starts. The list's distances and energies, per Ru, are from rougher runs with fewer k-points, on the structure relaxed from parallel spins. With the two compared states relaxed and with the full k-points, the best other state lies 4.9 meV per Ru higher. The list leaves out further states, from +16.1 up.", "The ground state's Fermi level lies about 0.2 eV above a gap of about 2.6 eV, with 1 electron between them for every 11 atoms. It is a half-metal, with its gap in the minority spin."]}}